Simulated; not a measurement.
{"material": "P-4m2 InGaP₂(001) [zincblende (100)] on P-3m1 La₂O₂S(01-11)", "family": "junctions of semiconductors and insulators", "design": {"substrate": "La2O2S", "film": "InGaP2", "fit": 1}, "method": "One abrupt interface between two stoichiometric slabs in vacuum, at 0 K, with the film strained to the substrate. Indices are on the axes of each space group's standard setting. Each crystal was relaxed beforehand in r²SCAN+rVV10 in VASP. The learned potential PET-MAD ranked its faces and endings, and with D3 chose the arrangement, and but for magnetic metals and some other magnets set the film's thinning and inner displacements and each slab's far face, which DFT holds as they are. r²SCAN+rVV10 in our DFT code (PAW, 480 eV, dipole correction) relaxed up to 6 Å on each side of the interface, and the same atoms of each slab alone, for up to three pairs of endings. The values are those of the pair with the highest work of separation less the cost of its two cuts, which is the potential's less what the bare slabs gain in DFT. Band edges are those of the unstrained bulk crystals in HSE06, plus any spin–orbit shift from r²SCAN in VASP, lined up by the atoms' potentials in each slab's middle, and followed to the interface along any field there.", "check_against_measurements": {"summary": "The valence offsets were compared with published measurements on 103 pairs, whatever face was measured, and the conduction offsets on 40, many of them derived from measured gaps. They were 0.91 and 0.93 eV off (root mean square). Half of the valence offsets were within 0.38 eV, but 19 missed by over 1 eV, and the worst by 3.9 eV. Sorted afterwards, those with a face that is said to be made neutral by a partly filled plane, or with a warning of a field, did no better than predicting no change, and those with a gap of over 6 eV were about 1.2 eV off. The work and the dipole are unchecked. About a fifth of the library was added after this comparison: most of its magnets, ordered alloys and semimetals, every crystal of over 24 atoms, and those with Pr, Nd or a noble gas.", "properties": {"valence offset": {"bar": "missed, with a mean error in a change of 0.92 eV, against a bar of 0.35 and 1.76 for predicting no change", "least_change_taken_as_resolved": "0.95 eV"}, "conduction offset": {"bar": "missed, with a mean error in a change of 0.70 eV, against a bar of 0.35 and 1.42 for predicting no change", "least_change_taken_as_resolved": "0.95 eV"}}}, "warnings": ["Under this face, InGaP₂'s ordered cell has planes with unlike shares of In and Ga, where a random alloy's are alike. So its bare levels and the values belong to this ordering and ending, and needn't be the alloy's.", "InGaP₂ is a small ordered cell, which stands for a crystal whose mixed atoms are usually disordered. Its gap and band edges may differ from a random one's by a few tenths of an eV.", "Nothing tests how far the two crystals would react in time, or whether this interface could be grown. Other faces, endings or oxygen contents can give very different values."], "caution": "Some of these results are doubtful; see the notes after them.", "substrate": {"formula": "La2O2S", "space_group": "P-3m1", "lattice_lengths_A": [4.042, 4.042, 6.931], "face": "(01-11)", "cells_in_the_ending": 1, "outer_planes_before_relaxing": "O, LaS at 0.8 Å, La at 1.1 Å, O at 1.8 Å", "on_the_relaxed_bare_face": "each element's outermost atom lies at a depth of 0.0 Å for O, 0.5 Å for La and 0.6 Å for S", "hse06_gap_eV": 4.08, "r2scan_rvv10_gap_without_spin_orbit_coupling_eV": 3.34, "spin_orbit_coupling_included": true, "bare_ionisation_energy_eV": 5.66, "bare_electron_affinity_eV": 1.58}, "film": {"formula": "InGaP2", "space_group": "P-4m2", "lattice_lengths_A": [3.985, 3.985, 5.709], "face": "(001)", "cells_in_the_ending": 2, "outer_planes_before_relaxing": "Ga, P₂ at 1.3 Å, In₂ at 2.9 Å", "on_the_relaxed_bare_face": "each element's outermost atom lies at a depth of 0.0 Å for Ga, 0.1 Å for P and 1.7 Å for In", "note": "The lattice lengths are the unstrained crystal's, and the bare levels the strained film's.", "hse06_gap_eV": 1.78, "r2scan_rvv10_gap_without_spin_orbit_coupling_eV": 1.39, "spin_orbit_coupling_included": true, "bare_ionisation_energy_eV": 5.31, "bare_electron_affinity_eV": 3.53}, "fit": "6 cells of InGaP₂(001) on 3 of La₂O₂S(01-11), with [100] along [1-213], in 94.2 Å² and 186 atoms; the film is strained by +3.7% and −4.7% in the plane and +0.8% along its normal", "values": {"valence_offset_eV": 1.89, "conduction_offset_eV": -0.41, "work_of_separation_J_per_m2": 0.91, "shortest_distance_across_A": 1.9, "interface_dipole_eV": 1.54, "alignment": "straddling (type I), with the lower conduction edge in InGaP₂ and the higher valence edge in InGaP₂"}, "standard_errors": {}, "definitions": {"valence_offset_eV": "The film's valence edge less the substrate's.", "conduction_offset_eV": "The film's conduction edge less the substrate's.", "work_of_separation_J_per_m2": "The energy to part the interface into two relaxed slabs, with the film still strained.", "shortest_distance_across_A": "The shortest distance between an atom of the substrate and one of the film.", "interface_dipole_eV": "How far joining raises the film's levels against the substrate's, from where a common vacuum level puts them."}, "search": ["the learned potential PET-MAD, with D3's dispersion, relaxed 32 placings of 2 pairs of endings, and has a work of separation of 0.97 J/m² for this one", "La₂O₂S ends, before relaxing and in one cell of its face, in O, LaS at 0.8 Å, La at 1.1 Å, O at 1.8 Å", "InGaP₂(001) is made neutral by a partly filled outer plane, and ends, before relaxing and in 2 cells of its face, in Ga, P₂ at 1.3 Å, In₂ at 2.9 Å", "InGaP₂'s indices are on its ordered cell's axes, and its (001) is the (100) face of its parent zincblende"], "other_endings": ["in the same DFT with InGaP₂ ending in In, P₂ at 1.5 Å, Ga₂ at 2.9 Å, which ranks 0.17 J/m² behind: valence offset +1.98 eV, conduction offset −0.32 eV, dipole +1.17 eV and work of separation 0.81 J/m², with a bare ionisation energy of 4.84 eV for InGaP₂ and In–O nearest across (its joined cell's furthest atom, of In, moved 1.12 Å)"], "bonding": "shortest distance across 1.90 Å (Ga–O, the film's atom first); contacts within 1.17 times their covalent radii and 0.7 Å of both atoms' shortest: Ga–O 2.1 per nm² at 1.90–1.91 Å, Ga–S 1.1 per nm² at 2.37 Å, P–La 6.4 per nm² at 3.12–3.54 Å", "structure": {"cell_A": [[-2.021, 7.765, 0.0], [-12.127, 0.0, 0.0], [0.0, 0.0, 53.76]], "symbols": "O La S La O O La S La O O La S La O O La S La O O La S La O O La S La O O La S La O O La S La O O La S La O O La S La O O La S La O O La S La O O La S La O O La S La O O La S La O O La S La O O La S La O O La S La O Ga P P In In P P Ga Ga P P In In P P Ga Ga P P In In P P Ga Ga P P In In P P Ga Ga P P In In P P Ga Ga P P In In P P Ga Ga P P In In P P Ga Ga P P In In P P Ga Ga P P In In P P Ga Ga P P In In P P Ga Ga P P In In P P Ga Ga P P In In P P Ga", "substrate_atoms": 90, "positions_from_the_learned_potential_A": [[-4.05, 3.5, 6.91], [-6.07, 2.42, 7.45], [-4.04, 0.06, 7.5], [-4.04, 5.59, 7.86], [-6.06, 4.56, 8.61], [-6.07, 1.91, 9.79], [-4.05, 0.81, 10.52], [-4.04, 6.31, 10.73], [-6.06, 4.05, 10.91], [-4.04, 2.96, 11.62], [-4.04, 0.32, 12.91], [-4.04, 6.99, 13.66], [-6.06, 4.73, 13.83], [-4.04, 2.48, 13.99], [-6.06, 1.38, 14.75], [-4.04, 6.51, 16.03], [-6.06, 5.42, 16.79], [-4.04, 3.16, 16.95], [-6.06, 0.9, 17.12], [-6.06, 7.57, 17.87], [-6.06, 4.95, 19.14], [-4.06, 3.88, 19.88], [-6.08, 1.61, 20.03], [-6.06, 7.12, 20.22], [-4.05, 6.04, 20.98], [-4.17, 3.36, 22.2], [-6.11, 2.21, 22.89], [-8.08, 0.01, 23.15], [-4.06, 5.6, 23.35], [-5.99, 4.38, 24.11], [-12.13, 3.5, 6.91], [-2.03, 2.42, 7.45], [-12.13, 0.06, 7.5], [-12.13, 5.59, 7.86], [-2.02, 4.56, 8.61], [-2.02, 1.91, 9.79], [-12.13, 0.81, 10.52], [-12.13, 6.31, 10.73], [-2.02, 4.05, 10.91], [-12.13, 2.96, 11.62], [-12.13, 0.32, 12.91], [-12.13, 6.99, 13.66], [-2.02, 4.73, 13.83], [-12.13, 2.48, 13.99], [-2.02, 1.38, 14.75], [-12.13, 6.51, 16.03], [-2.02, 5.42, 16.79], [-12.13, 3.16, 16.95], [-2.02, 0.9, 17.12], [-2.02, 7.57, 17.87], [-2.01, 4.96, 19.15], [-12.1, 3.84, 19.91], [-2.0, 1.64, 20.11], [-2.02, 7.08, 20.23], [-12.13, 6.02, 20.94], [-11.93, 3.36, 22.3], [-2.1, 2.45, 22.95], [-4.07, 0.12, 23.05], [-12.1, 5.55, 23.27], [-2.02, 4.67, 23.27], [-8.09, 3.5, 6.91], [-10.11, 2.42, 7.45], [-8.09, 0.06, 7.5], [-8.09, 5.59, 7.86], [-10.11, 4.56, 8.61], [-10.11, 1.91, 9.79], [-8.09, 0.81, 10.52], [-8.09, 6.31, 10.73], [-10.11, 4.05, 10.91], [-8.08, 2.96, 11.62], [-8.08, 0.32, 12.91], [-8.08, 6.99, 13.66], [-10.11, 4.73, 13.83], [-8.08, 2.48, 13.99], [-10.11, 1.38, 14.75], [-8.08, 6.51, 16.03], [-10.11, 5.42, 16.79], [-8.08, 3.16, 16.95], [-10.11, 0.9, 17.12], [-10.11, 7.57, 17.87], [-10.11, 4.94, 19.15], [-8.1, 3.86, 19.88], [-10.1, 1.59, 20.13], [-10.1, 7.11, 20.23], [-8.07, 6.01, 20.96], [-8.07, 3.39, 22.25], [-10.0, 2.33, 23.19], [-0.06, 0.16, 23.26], [-7.95, 5.6, 23.3], [-9.94, 4.56, 24.11], [-9.02, 1.79, 46.85], [-2.19, 6.49, 46.76], [-10.45, 7.44, 46.76], [-11.38, 3.08, 45.06], [-12.39, 6.96, 45.12], [-10.87, 1.13, 43.54], [-11.88, 5.04, 43.54], [-9.02, 1.79, 42.22], [-10.03, 5.67, 42.22], [-2.11, 6.32, 40.92], [-10.53, 7.61, 40.92], [-11.37, 3.09, 39.34], [-12.38, 6.97, 39.34], [-10.87, 1.14, 37.8], [-11.88, 5.03, 37.8], [-9.02, 1.79, 36.46], [-10.03, 5.67, 36.46], [-2.11, 6.32, 35.16], [-10.53, 7.61, 35.16], [-11.37, 3.09, 33.58], [-12.38, 6.97, 33.58], [-10.87, 1.14, 32.04], [-11.88, 5.03, 32.04], [-9.02, 1.79, 30.71], [-10.03, 5.67, 30.71], [-2.09, 6.34, 29.44], [-10.48, 7.63, 29.44], [-11.43, 3.07, 27.87], [-12.35, 7.04, 27.9], [-10.56, 1.28, 26.28], [-12.19, 5.02, 26.38], [-10.03, 5.37, 25.82], [-1.61, 4.38, 46.85], [-4.89, 1.31, 46.76], [-1.02, 2.27, 46.76], [-3.96, 5.67, 45.06], [-2.95, 1.79, 45.12], [-3.46, 3.71, 43.54], [-4.47, 7.63, 43.54], [-1.6, 4.38, 42.22], [-0.59, 0.5, 42.22], [-4.8, 1.14, 40.92], [-1.1, 2.44, 40.92], [-3.96, 5.67, 39.34], [-2.95, 1.79, 39.34], [-3.46, 3.73, 37.8], [-4.47, 7.61, 37.8], [-1.6, 4.38, 36.46], [-0.59, 0.5, 36.46], [-4.8, 1.14, 35.16], [-1.1, 2.44, 35.16], [-3.96, 5.67, 33.58], [-2.95, 1.79, 33.58], [-3.46, 3.73, 32.04], [-4.47, 7.61, 32.04], [-1.6, 4.38, 30.71], [-0.59, 0.5, 30.71], [-4.82, 1.14, 29.38], [-1.16, 2.41, 29.41], [-3.89, 5.7, 27.82], [-2.98, 1.75, 27.75], [-3.35, 3.75, 26.18], [-4.5, 7.54, 26.16], [-0.38, 0.39, 25.57], [-6.32, 6.96, 46.85], [-9.6, 3.9, 46.76], [-5.74, 4.86, 46.76], [-6.66, 0.49, 45.06], [-7.67, 4.38, 45.12], [-8.17, 6.3, 43.54], [-7.16, 2.45, 43.54], [-6.32, 6.97, 42.22], [-5.31, 3.08, 42.22], [-9.52, 3.73, 40.92], [-5.82, 5.03, 40.92], [-6.66, 0.5, 39.34], [-7.67, 4.38, 39.34], [-8.17, 6.32, 37.8], [-7.16, 2.44, 37.8], [-6.32, 6.97, 36.46], [-5.31, 3.08, 36.46], [-9.52, 3.73, 35.16], [-5.82, 5.03, 35.16], [-6.66, 0.5, 33.58], [-7.67, 4.38, 33.58], [-8.17, 6.32, 32.04], [-7.16, 2.44, 32.04], [-6.32, 6.97, 30.71], [-5.31, 3.08, 30.71], [-9.56, 3.72, 29.44], [-5.77, 5.02, 29.4], [-6.68, 0.53, 27.77], [-7.68, 4.34, 27.9], [-8.04, 6.31, 26.32], [-7.45, 2.37, 26.18], [-5.57, 3.55, 25.76]], "relaxed_positions_A": [[-4.05, 3.5, 6.91], [-6.07, 2.42, 7.45], [-4.04, 0.06, 7.5], [-4.04, 5.59, 7.86], [-6.06, 4.56, 8.61], [-6.07, 1.91, 9.79], [-4.05, 0.81, 10.52], [-4.04, 6.31, 10.73], [-6.06, 4.05, 10.91], [-4.04, 2.96, 11.62], [-4.04, 0.32, 12.91], [-4.04, 6.99, 13.66], [-6.06, 4.73, 13.83], [-4.04, 2.48, 13.99], [-6.06, 1.38, 14.75], [-4.04, 6.51, 16.03], [-6.06, 5.42, 16.79], [-4.04, 3.16, 16.95], [-6.06, 0.9, 17.12], [-6.06, 7.57, 17.87], [-6.07, 4.93, 19.14], [-4.06, 3.86, 19.9], [-6.08, 1.59, 20.06], [-6.06, 7.1, 20.23], [-4.05, 6.01, 20.99], [-4.18, 3.32, 22.22], [-6.11, 2.17, 22.94], [-8.07, -0.04, 23.19], [-4.05, 5.56, 23.37], [-5.99, 4.37, 24.14], [-12.13, 3.5, 6.91], [-2.03, 2.42, 7.45], [-12.13, 0.06, 7.5], [-12.13, 5.59, 7.86], [-2.02, 4.56, 8.61], [-2.02, 1.91, 9.79], [-12.13, 0.81, 10.52], [-12.13, 6.31, 10.73], [-2.02, 4.05, 10.91], [-12.13, 2.96, 11.62], [-12.13, 0.32, 12.91], [-12.13, 6.99, 13.66], [-2.02, 4.73, 13.83], [-12.13, 2.48, 13.99], [-2.02, 1.38, 14.75], [-12.13, 6.51, 16.03], [-2.02, 5.42, 16.79], [-12.13, 3.16, 16.95], [-2.02, 0.9, 17.12], [-2.02, 7.57, 17.87], [-2.01, 4.94, 19.16], [-12.09, 3.82, 19.93], [-2.0, 1.61, 20.12], [-2.02, 7.06, 20.24], [-12.12, 5.99, 20.96], [-11.92, 3.31, 22.32], [-2.1, 2.4, 22.96], [-4.06, 0.08, 23.08], [-12.09, 5.51, 23.29], [-2.02, 4.61, 23.27], [-8.09, 3.5, 6.91], [-10.11, 2.42, 7.45], [-8.09, 0.06, 7.5], [-8.09, 5.59, 7.86], [-10.11, 4.56, 8.61], [-10.11, 1.91, 9.79], [-8.09, 0.81, 10.52], [-8.09, 6.31, 10.73], [-10.11, 4.05, 10.91], [-8.08, 2.96, 11.62], [-8.08, 0.32, 12.91], [-8.08, 6.99, 13.66], [-10.11, 4.73, 13.83], [-8.08, 2.48, 13.99], [-10.11, 1.38, 14.75], [-8.08, 6.51, 16.03], [-10.11, 5.42, 16.79], [-8.08, 3.16, 16.95], [-10.11, 0.9, 17.12], [-10.11, 7.57, 17.87], [-10.1, 4.92, 19.15], [-8.09, 3.83, 19.9], [-10.1, 1.56, 20.14], [-10.1, 7.09, 20.24], [-8.07, 5.98, 20.97], [-8.06, 3.35, 22.28], [-10.0, 2.29, 23.21], [-0.03, 0.1, 23.32], [-7.96, 5.56, 23.33], [-9.96, 4.52, 24.16], [-9.03, 1.8, 46.9], [-2.2, 6.49, 46.81], [-10.46, 7.45, 46.81], [-11.39, 3.09, 45.11], [-12.4, 6.97, 45.17], [-10.88, 1.13, 43.59], [-11.89, 5.05, 43.59], [-9.03, 1.8, 42.27], [-10.04, 5.68, 42.27], [-2.12, 6.33, 40.97], [-10.54, 7.62, 40.97], [-11.38, 3.09, 39.39], [-12.4, 6.98, 39.39], [-10.88, 1.15, 37.85], [-11.89, 5.03, 37.85], [-9.03, 1.8, 36.52], [-10.04, 5.68, 36.52], [-2.12, 6.33, 35.21], [-10.54, 7.62, 35.21], [-11.38, 3.09, 33.63], [-12.4, 6.98, 33.63], [-10.88, 1.15, 32.09], [-11.89, 5.03, 32.09], [-9.03, 1.8, 30.76], [-10.04, 5.68, 30.76], [-2.1, 6.35, 29.48], [-10.49, 7.64, 29.48], [-11.44, 3.1, 27.9], [-12.37, 7.07, 27.94], [-10.6, 1.31, 26.3], [-12.2, 5.06, 26.41], [-10.04, 5.38, 25.85], [-1.62, 4.38, 46.9], [-4.9, 1.32, 46.81], [-1.03, 2.28, 46.81], [-3.98, 5.68, 45.11], [-2.96, 1.8, 45.17], [-3.47, 3.72, 43.59], [-4.48, 7.64, 43.59], [-1.62, 4.39, 42.27], [-0.61, 0.5, 42.27], [-4.82, 1.15, 40.97], [-1.11, 2.45, 40.97], [-3.97, 5.68, 39.39], [-2.96, 1.8, 39.39], [-3.47, 3.74, 37.85], [-4.48, 7.62, 37.85], [-1.62, 4.39, 36.52], [-0.61, 0.5, 36.52], [-4.82, 1.15, 35.21], [-1.11, 2.45, 35.21], [-3.97, 5.68, 33.63], [-2.96, 1.8, 33.63], [-3.47, 3.74, 32.09], [-4.48, 7.62, 32.09], [-1.62, 4.39, 30.76], [-0.61, 0.5, 30.76], [-4.83, 1.14, 29.42], [-1.17, 2.42, 29.45], [-3.89, 5.68, 27.86], [-2.99, 1.74, 27.8], [-3.36, 3.73, 26.21], [-4.53, 7.52, 26.19], [-0.4, 0.36, 25.64], [-6.33, 6.97, 46.9], [-9.61, 3.91, 46.81], [-5.75, 4.86, 46.81], [-6.67, 0.5, 45.11], [-7.68, 4.38, 45.17], [-8.18, 6.31, 43.59], [-7.18, 2.46, 43.59], [-6.33, 6.97, 42.27], [-5.32, 3.09, 42.27], [-9.53, 3.74, 40.97], [-5.83, 5.03, 40.97], [-6.67, 0.51, 39.39], [-7.68, 4.39, 39.39], [-8.18, 6.33, 37.85], [-7.17, 2.45, 37.85], [-6.33, 6.97, 36.52], [-5.32, 3.09, 36.52], [-9.53, 3.74, 35.21], [-5.83, 5.03, 35.21], [-6.67, 0.51, 33.63], [-7.68, 4.39, 33.63], [-8.18, 6.33, 32.09], [-7.17, 2.45, 32.09], [-6.33, 6.97, 30.76], [-5.32, 3.09, 30.76], [-9.56, 3.73, 29.48], [-5.79, 5.03, 29.44], [-6.69, 0.54, 27.8], [-7.69, 4.34, 27.93], [-8.04, 6.31, 26.35], [-7.45, 2.38, 26.21], [-5.57, 3.56, 25.81]], "largest_force_eV_per_A": 0.055}, "notes_on_the_results": {"warnings": ["InGaP₂'s bare levels, and so the dipole, are those of its partly filled plane, and may be far from a real surface's. So may the line-up, where the crystals hardly bond."]}, "run_times": ["structure search with the learned potential PET-MAD and D3 (186 atoms): 436 s on 16 vCPUs (AMD EPYC).", "r²SCAN+rVV10 potentials and edges of a bulk crystal in our DFT code, 2 runs (4 to 5 atoms): 5 s each on 16 vCPUs (AMD EPYC).", "HSE06 band edges of a bulk crystal in our DFT code, 2 runs (4 to 5 atoms): 8 s each on 16 vCPUs (AMD EPYC).", "r²SCAN+rVV10 relaxation of a slab in our DFT code, 5 runs (90 to 186 atoms): 85 to 1,656 s each on 16 vCPUs (Intel Xeon).", "r²SCAN+rVV10 single point of a slab in our DFT code, 5 runs (90 to 186 atoms): 70 to 705 s each on 16 vCPUs (AMD EPYC, Intel Xeon)."]}